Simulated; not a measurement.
{"formula": "Ni3AuP8", "space_group": "R-3", "property": "plasma frequency and Fermi velocity", "method": {"name": "r²SCAN", "program": "The DFT code and BoltzTraP2 26.3.1", "known_error": "In our tests on 28 metals, its plasma frequencies missed the measured ones by 13% in the median and were mostly too high, most of all in the magnets Fe and FeSn, at 1.7 and 2.6 times the measured."}, "notes": ["BoltzTraP2 interpolated the bands from 232 irreducible k-points. The sums over the Fermi surface are at 300 K, without spin–orbit coupling. The plasma frequency is Drude's, unscreened. All electrons are taken to have one mean free path λ, which isn't calculated. Correlations that make electrons heavier are left out."], "structure": {"cell": {"a": 7.874, "c": 9.614}, "sites": [["Ni", "9d", 0.5, 0, 0.5], ["Au", "3b", 0, 0, 0.5], ["P", "6c", 0, 0, 0.1155], ["P", "18f", 0.0131, 0.2703, 0.3649]], "relaxed_in": "r²SCAN", "starting_structure": "a guess, made by putting other elements into a structure that a learned potential had relaxed, and scaling its cell"}, "values": {"plasma_frequency_eV": 3.01, "rms_fermi_velocity_1e5_m_per_s": 4.12, "resistivity_times_mean_free_path_1e-16_ohm_m2": 22.8, "lowest_plasma_frequency_eV": 2.97, "highest_plasma_frequency_eV": 3.03, "resistivity_times_mean_free_path_along_best_axis_1e-16_ohm_m2": 22.6, "resistivity_times_mean_free_path_along_worst_axis_1e-16_ohm_m2": 23.2}, "ground_state": {"method": "r²SCAN", "program": "dft", "energy_above_hull_meV_per_atom": 52, "magnetic_order": "none"}, "notes_on_the_results": {"notes": ["The plasma frequency is 3.03 eV in the ab plane and 2.97 along c, with a root mean square of 3.01. On their own k-mesh, these sums have 0.29 states per eV and atom at the Fermi level.", "The resistivity times λ is 22.6 × 10⁻¹⁶ Ω m² in the ab plane and 23.2 along c, with a harmonic mean of 22.8."]}, "run_times": {"this_property": ["r²SCAN single point with band energies, 3 runs (12 atoms, 250 k-points): from 9 s (bands at 78 k-points) to 17 s (bands at 320 k-points) on 16 vCPUs (AMD EPYC), summing to 38 s.", "BoltzTraP2, band interpolation and Boltzmann transport, 2 runs (12 atoms, 4 bands): 2 s (78 irreducible k-points) and 4 s (232 irreducible k-points) on 4 vCPUs (Intel Xeon).", "Together these used 11 vCPU-minutes."]}}